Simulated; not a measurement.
{"formula": "HfNb3O6", "space_group": "R-3", "property": "Raman spectrum", "method": {"name": "harmonic modes at Γ, from force constants, Born charges and Raman tensors by perturbation theory in r²SCAN, with Placzek's formula for a powder's areas at 532 nm and 300 K, off resonance", "program": "The DFT code, with our own scripts for the modes, their symmetries and their areas", "known_error": "In our tests on 40 insulators, half of 110 measured Raman lines were met within 1.4%, and nine in ten within 7%; the line of largest area was the one that is measured strongest in 8 of 10 crystals (whose spectra we took from memory), and no efficiency was set against a measured one."}, "notes": ["Strongest means of largest area. Widths aren't calculated, and a narrow line may stand taller.", "Only a few kinds of bond are examined in naming a mode's motion, so it may also stretch others.", "The values leave out spin–orbit coupling.", "The remaining notes are on the crystal's structure and ground state.", "The gap in r²SCAN is typically 20 to 30% too narrow, by our tests."], "caution": "Some of these results are doubtful; see the notes after them.", "structure": {"cell": {"a": 8.152, "c": 14.552}, "sites": [["Hf", "6c", 0, 0, 0.2246], ["Nb", "18f", 0.0212, 0.2101, 0.4226], ["O", "18f", 0.0223, 0.2041, 0.6726], ["O", "18f", 0.0818, 0.5043, 0.8306]], "relaxed_in": "r²SCAN", "starting_structure": "a guess, made by putting other elements into another crystal's structure, and relaxing or resizing it with learned potentials"}, "values": {"lines_allowed_by_symmetry": 20, "strongest_line_cm-1": 336, "strongest_line_percent_of_area": 26, "strongest_line_efficiency_1e-9_per_cm_per_sr": 2200, "total_efficiency_1e-9_per_cm_per_sr": 8500, "lines": [{"frequency_cm-1": 121, "symmetry": "Ag", "area_percent_of_strongest": 11, "kinetic_energy_and_motion": "Hf 48%, Nb 37%, O 16%"}, {"frequency_cm-1": 123, "symmetry": "Eg", "area_percent_of_strongest": 3, "kinetic_energy_and_motion": "Hf 72%, Nb 19%"}, {"frequency_cm-1": 133, "symmetry": "Ag", "area_percent_of_strongest": 2, "kinetic_energy_and_motion": "Hf 37%, O 34%, Nb 29%"}, {"frequency_cm-1": 177, "symmetry": "Eg", "area_percent_of_strongest": 4, "kinetic_energy_and_motion": "Nb 78%"}, {"frequency_cm-1": 230, "symmetry": "Eg", "area_percent_of_strongest": 23, "kinetic_energy_and_motion": "Nb 87%"}, {"frequency_cm-1": 231, "symmetry": "Ag", "area_percent_of_strongest": 7, "kinetic_energy_and_motion": "O 58%, Nb 40%"}, {"frequency_cm-1": 268, "symmetry": "Eg", "area_percent_of_strongest": 45, "kinetic_energy_and_motion": "Nb 49%, O 49%"}, {"frequency_cm-1": 286, "symmetry": "Ag", "area_percent_of_strongest": 93, "kinetic_energy_and_motion": "Nb 80%"}, {"frequency_cm-1": 296, "symmetry": "Eg", "area_percent_of_strongest": 28, "kinetic_energy_and_motion": "O 59%, Nb 35%"}, {"frequency_cm-1": 336, "symmetry": "Ag", "area_percent_of_strongest": 100, "kinetic_energy_and_motion": "Nb 64%, O 33%"}, {"frequency_cm-1": 388, "symmetry": "Eg", "area_percent_of_strongest": 2, "kinetic_energy_and_motion": "O 93%; stretches Hf–O"}, {"frequency_cm-1": 401, "symmetry": "Ag", "area_percent_of_strongest": 12, "kinetic_energy_and_motion": "O 74%, Nb 25%; stretches Nb–O"}, {"frequency_cm-1": 423, "symmetry": "Ag", "area_percent_of_strongest": 1, "kinetic_energy_and_motion": "O 92%; stretches Hf–O"}, {"frequency_cm-1": 433, "symmetry": "Eg", "area_percent_of_strongest": 19, "kinetic_energy_and_motion": "O 78%, Nb 20%; stretches Nb–O"}, {"frequency_cm-1": 453, "symmetry": "Ag", "area_percent_of_strongest": 7, "kinetic_energy_and_motion": "O 87%; stretches Nb–O"}, {"frequency_cm-1": 455, "symmetry": "Eg", "area_percent_of_strongest": 6, "kinetic_energy_and_motion": "O 97%; stretches Nb–O"}, {"frequency_cm-1": 530, "symmetry": "Ag", "area_percent_of_strongest": 13, "kinetic_energy_and_motion": "O 94%; stretches Nb–O"}, {"frequency_cm-1": 541, "symmetry": "Eg", "area_percent_of_strongest": 3, "kinetic_energy_and_motion": "O 97%; stretches Nb–O"}, {"frequency_cm-1": 655, "symmetry": "Eg", "area_percent_of_strongest": 2, "kinetic_energy_and_motion": "O 97%; stretches Nb–O and Hf–O"}, {"frequency_cm-1": 789, "symmetry": "Ag", "area_percent_of_strongest": 7, "kinetic_energy_and_motion": "O 98%; stretches Nb–O and Hf–O"}], "optical_modes_by_where_symmetry_allows_them": {"Raman": "10Ag + 10Eg", "infrared": "9Au + 9Eu"}, "mean_electronic_permittivity": 6.16}, "ground_state": {"method": "r²SCAN", "program": "dft", "energy_above_hull_meV_per_atom": 0, "magnetic_order": "none"}, "notes_on_the_results": {"notes": ["The line at 286 cm⁻¹ is 93% as strong as the strongest, so a small error could make them change places.", "In the vibration at 336 cm⁻¹, with the largest move of an atom taken as 0.1 Å, the first-order changes of length include −0.02 to +0.03 Å for Hf–O (2.01 to 2.18 Å long, and changing most at 2.18) and −0.08 to +0.06 Å for Nb–O (2.04 to 2.30 Å long, and changing most at 2.13).", "For the three strongest lines, the sites with at least 15% of the kinetic energy are: Nb (64%) and O1 (32%) in the Ag line at 336 cm⁻¹; Nb (80%) in the Ag line at 286 cm⁻¹; Nb (49%) and O2 (45%) in the Eg line at 268 cm⁻¹. An element's sites are numbered in the structure's order.", "With a least direct gap of only 1.50 eV in r²SCAN, the Raman strengths are rough, and in our test a gap of 1.2 eV gave ZnO the wrong strongest line. They grow fast as a gap narrows, so any error in the gap shows in them, and a laser of 2.33 eV that is near the real gap, or above it, gives other strengths, by resonance.", "A separate calculation of its harmonic spectrum, by frozen waves, found no imaginary mode at its own wavevectors."]}, "run_times": {"this_property": ["r²SCAN DFPT Γ-point phonons, permittivity and Born charges with their ground state (20 atoms, 80 k-points, further k-points of its own for the field's response): 96 s on 16 vCPUs (AMD EPYC).", "r²SCAN DFPT Raman tensors and χ⁽²⁾ with their ground state (20 atoms, 4×4×4 k-mesh, further k-points of its own for the field's response): 2.5 min on 16 vCPUs (AMD EPYC).", "Together these used 65 vCPU-minutes."]}}